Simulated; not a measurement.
{"formula": "Cu2MgSn3S8", "space_group": "R-3m", "property": "Seebeck coefficient against doping and temperature", "of": {"carriers": "holes"}, "method": {"name": "Boltzmann equation at a constant relaxation time, on HSE06's bands with spin–orbit coupling", "program": "The DFT code and BoltzTraP2 26.3.1", "known_error": "In our tests on 16 doped crystals with gaps under 1 eV in r²SCAN, it missed 66 measured coefficients by 20 μV/K in the median, and nine in ten by under 70. Our tests had bands that were fitted to HSE06's levels at fewer k-points."}, "notes": ["Each mass is that of one parabolic band with as many holes and the same conductivity or Seebeck coefficient.", "The values without an axis are for grains of all orientations side by side.", "While one sign of carrier conducts, the coefficient depends on how the relaxation time changes with energy, and not on its length. The second set of values has scattering in proportion to the density of states, which in doped crystals missed measurements by more, nearly always falling short, and sometimes had the wrong sign.", "Doping only moves the Fermi level in the static crystal's bands, which is crude at 10²¹ per cm³. Phonon drag and polarons are left out, and whether the crystal can be so doped or so heated isn't calculated.", "The remaining notes are on the crystal's structure and ground state.", "r²SCAN puts Cu's and Ag's filled d levels too high, so such a compound's gap is typically 0.6 to 1.1 eV too narrow, and can close."], "caution": "Some of these results are doubtful; see the notes after them.", "structure": {"cell": {"a": 7.408, "c": 17.951}, "sites": [["Cu", "6c", 0, 0, 0.388], ["Mg", "3a", 0, 0, 0], ["Sn", "9d", 0.5, 0, 0.5], ["S", "6c", 0, 0, 0.2509], ["S", "18h", 0.1606, 0.8394, 0.0849]], "relaxed_in": "r²SCAN", "starting_structure": "a guess, made by putting other elements into another crystal's structure, and relaxing or resizing it with learned potentials"}, "values": {"net_doping_per_cm3": [1e+18, 1e+19, 1e+20, 1e+21], "seebeck_coefficient_microvolt_per_K": {"300 K": [679, 481, 287, 113], "600 K": [754, 556, 358, 164], "900 K": [782, 592, 394, 197]}, "seebeck_coefficient_with_scattering_by_density_of_states_microvolt_per_K": {"300 K": [610, 413, 221, 75], "600 K": [710, 512, 315, 134], "900 K": [636, 558, 362, 170]}, "seebeck_coefficient_by_axis_microvolt_per_K": {"a": {"300 K": [671, 473, 278, 106], "600 K": [747, 548, 351, 158], "900 K": [777, 586, 388, 191]}, "c": {"300 K": [722, 524, 329, 141], "600 K": [783, 585, 386, 187], "900 K": [799, 613, 414, 215]}}, "conductivity_over_relaxation_time_1e18_per_ohm_m_s": {"300 K": [0.033, 0.33, 3.2, 28], "600 K": [0.025, 0.25, 2.5, 22], "900 K": [0.02, 0.2, 2.0, 18]}, "conductivity_over_relaxation_time_by_axis_1e18_per_ohm_m_s": {"a": {"300 K": [0.042, 0.42, 4.1, 33], "600 K": [0.03, 0.3, 2.9, 26], "900 K": [0.023, 0.23, 2.3, 21]}, "c": {"300 K": [0.015, 0.15, 1.6, 18], "600 K": [0.016, 0.16, 1.6, 16], "900 K": [0.014, 0.14, 1.4, 14]}}, "undoped_seebeck_coefficient_microvolt_per_K": {"900 K": -390}, "undoped_seebeck_coefficient_with_scattering_by_density_of_states_microvolt_per_K": {"900 K": -746}, "undoped_seebeck_coefficient_by_axis_microvolt_per_K": {"a": {"900 K": -335}, "c": {"900 K": -512}}, "undoped_conductivity_over_relaxation_time_1e18_per_ohm_m_s": {"900 K": 0.003}, "undoped_conductivity_over_relaxation_time_by_axis_1e18_per_ohm_m_s": {"a": {"900 K": 0.0031}, "c": {"900 K": 0.0028}}, "undoped_carriers_of_each_sign_per_cm3": {"900 K": 3.9e+16}, "fermi_level_below_the_valence_band_top_eV": {"300 K": [-0.14, -0.08, -0.02, 0.07], "600 K": [-0.34, -0.22, -0.1, 0.04], "900 K": [-0.56, -0.38, -0.2, -0.01]}, "conductivity_mass_in_electron_masses": {"300 K": [0.85, 0.86, 0.87, 1.0], "600 K": [1.1, 1.1, 1.1, 1.3], "900 K": [1.4, 1.4, 1.4, 1.5]}, "seebeck_mass_in_electron_masses": {"300 K": [4.2, 4.2, 4.2, 4.2], "600 K": [3.8, 3.8, 3.8, 3.5], "900 K": [3.3, 3.3, 3.3, 3.1]}, "highest_power_factor_over_relaxation_time_1e10_W_per_m_K2_s": {"300 K": 40, "600 K": 61, "900 K": 71}, "doping_at_that_power_factor_per_cm3": {"300 K": 5e+20, "600 K": 8e+20, "900 K": 1e+21}, "seebeck_coefficient_at_that_power_factor_microvolt_per_K": {"300 K": 159, "600 K": 183, "900 K": 197}, "gap_of_these_bands_eV": 1.4}, "ground_state": {"method": "r²SCAN", "program": "dft", "energy_above_hull_meV_per_atom": 0, "magnetic_order": "none"}, "notes_on_the_results": {"notes": ["HSE06's levels were calculated at every k-point. A rough fit to them, from r²SCAN's bands, served only to choose the first of those k-points.", "The bands have a gap of 1.40 eV, against a gap of 0.76 eV in r²SCAN with spin–orbit coupling.", "Within 0.3 eV of their top, the valence bands have maxima at a point near k = (0.2, 0, 0.9) (6 valleys) and at a point near k = (0.22, 0.22, 0) (6 valleys, 0.05 eV lower). Here k is in the reciprocal axes of the conventional cell. Valleys with a barrier of under 15 meV between them count as one. Where two bands cross, the interpolation can make the crossing look like a valley.", "The sums count the calculated bands' states within 1.2 eV of the band edges, with BoltzTraP2's limit on the Fermi function's argument (fd._FD_XMAX) set to 60. For the second set, our script finds the mean squared velocity at each energy in bins of 0.005 meV, on up to eight randomly shifted k-meshes.", "BoltzTraP2 interpolated the bands from 306 k-points that symmetry leaves distinct, and misses further points near the edges by about 2 meV. As a check, the sums were repeated with those further points in the interpolation, with other random shifts. That changes the given tables of Seebeck coefficients and conductivities by 1% or less, with a coefficient's size taken as at least 86 μV/K and at most 500.", "At 900 K and light doping, the undoped crystal's own electrons and holes shrink the second set's values. Those values then hang on the gap.", "The undoped values hang on the gap, and the coefficient above all on the assumption that electrons and holes have the same relaxation time. At 900 K they hold only for a perfect crystal, since a real one's defects can outnumber so few carriers. At 300 and 600 K so few carriers cross the gap that they aren't given.", "The highest power factor is sought among the dopings of 10¹⁷ to 10²¹ per cm³ that give the coefficient the carriers' own sign, and leave the Fermi level within 0.5 eV of the gap. At 900 K it is still rising at one of those limits.", "The remaining notes are on the crystal's structure and ground state.", "The crystal's relaxation moved far from the starting structure."]}, "run_times": {"this_property": ["r²SCAN+SOC single point with band energies, 9 runs (14 atoms, 4×4×4 k-mesh): from 11 s (bands at 7 k-points) to 33 s (bands at 105 k-points) on 16 vCPUs, summing to 3.0 min.", "Gaussian-process model of a hybrid's correction to the bands, 4 runs: 2 s each on 4 vCPUs (AMD EPYC), summing to 8 s.", "HSE06+SOC single point with band energies, 3 runs (14 atoms, 16 k-points, light settings): from 1.8 min (bands at 12 k-points) to 2.6 min (bands at 18 k-points) on 16 vCPUs, summing to 6.5 min.", "HSE06+SOC single point with band energies, 4 runs (14 atoms, 16 k-points, bands at 88 k-points, light settings): 11 to 24 min each on 16 vCPUs (Intel Xeon), summing to 64 min.", "BoltzTraP2, band interpolation and Boltzmann transport, 2 runs (14 atoms, 14 bands): 20 s (306 irreducible k-points) and 29 s (338 irreducible k-points) on 4 vCPUs (AMD EPYC).", "BoltzTraP2, band interpolation and search for valleys (14 atoms, 14 bands, 306 irreducible k-points): 8 s on 4 vCPUs (AMD EPYC).", "Together these used 20 vCPU-hours."]}}